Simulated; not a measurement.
{"formula": "Ba3Ru2TaO9", "space_group": "P6_3/mmc", "property": "plasma frequency and Fermi velocity", "method": {"name": "r²SCAN", "program": "The DFT code and BoltzTraP2 26.3.1", "known_error": "In our tests on 28 metals, its plasma frequencies missed the measured ones by 13% in the median and were mostly too high, most of all in the magnets Fe and FeSn, at 1.7 and 2.6 times the measured."}, "notes": ["BoltzTraP2 interpolated the bands from 2000 irreducible k-points. The sums over the Fermi surface are at 300 K, without spin–orbit coupling. The plasma frequency is Drude's, unscreened. All electrons are taken to have one mean free path λ, which isn't calculated. Correlations that make electrons heavier are left out.", "These are the figures of the magnetic order that is given, and can change much with that order.", "The remaining notes are on the crystal's structure and ground state.", "Without a U, r²SCAN can turn an insulating oxide or halide with moments into a metal.", "r²SCAN can give a metal moments that are too large, or that the real one lacks, and can choose the wrong order."], "caution": "The crystal's structure or ground state is in some doubt; see the notes after the results.", "values": {"plasma_frequency_eV": 0.76, "rms_fermi_velocity_1e5_m_per_s": 1.14, "resistivity_times_mean_free_path_1e-16_ohm_m2": 109, "lowest_plasma_frequency_eV": 0.67, "highest_plasma_frequency_eV": 0.8, "resistivity_times_mean_free_path_along_best_axis_1e-16_ohm_m2": 98.5, "resistivity_times_mean_free_path_along_worst_axis_1e-16_ohm_m2": 138, "spin_polarisation_of_current_percent": -96}, "structure": {"cell": {"a": 5.753, "c": 14.173}, "sites": [["Ba", "2b", 0, 0, 0.25], ["Ba", "4f", "1/3", "2/3", 0.0945], ["Ru", "4f", "1/3", "2/3", 0.6636], ["Ta", "2a", 0, 0, 0], ["O", "6h", 0.5084, 0.0168, 0.25], ["O", "12k", 0.1639, 0.3278, 0.5802]], "relaxed_in": "r²SCAN", "starting_structure": "a guess, made by putting other elements into another crystal's structure, and relaxing or resizing it with learned potentials"}, "ground_state": {"method": "r²SCAN", "program": "dft", "energy_above_hull_meV_per_atom": 0, "magnetic_order": "ferromagnetic", "kind_of_order_is_decided_in_this_method": false}, "notes_on_the_results": {"notes": ["The plasma frequency is 0.80 eV in the ab plane and 0.67 along c, with a root mean square of 0.76.", "The resistivity times λ is 98.5 × 10⁻¹⁶ Ω m² in the ab plane and 138 along c, with a harmonic mean of 109.", "The mean plasma frequency is 0.11 eV for the majority spin and 0.75 eV for the minority spin, which add in squares. In these sums the two spins have 0.01 and 0.22 states per eV and atom, with root-mean-square velocities of 1.00 and 1.14 × 10⁵ m/s. With one relaxation time, the current's spin polarisation is 96%, in favour of the minority spin.", "The remaining notes are on the crystal's structure and ground state.", "The magnetic order is undecided, since the lowest states are too close to rank with confidence.", "The Ru ions lie on a symmetry axis and, by a rough count from the net moment, may have their d level partly filled, and no run started from a Jahn–Teller distortion that alternates from ion to ion. So r²SCAN could have missed a gap that needs such a distortion, or an order of the orbitals or charges."]}, "run_times": {"this_property": ["r²SCAN single point with band energies, 16 runs (30 atoms, 324 k-points, spin-polarised): from 37 s (bands at 30 k-points) to 3.1 min (bands at 320 k-points) on 16 vCPUs (AMD EPYC), summing to 31 min.", "BoltzTraP2, band interpolation and Boltzmann transport, 6 runs (30 atoms): from 3 s (16 bands, 30 irreducible k-points) to 41 s (16 bands, 2,000 irreducible k-points) on 4 vCPUs (Intel Xeon), summing to 65 s.", "Together these used 8.4 vCPU-hours."]}}